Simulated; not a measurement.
{"property": "local vibrational modes of a defect", "host": "monoclinic HfO₂", "formula": "HfO2", "defect": "C on a site of O paired with Nb on a site of Hf", "symbol": "C_O–Nb_Hf", "charge": "-1", "space_group_of_the_host": "P2_1/c", "series": ["Local modes of C on a site of O paired with another defect, in monoclinic HfO₂", "Local modes of C_O–Nb_Hf in monoclinic HfO₂, by charge", "Local modes of C_O–Nb_Hf(-1) across hosts"], "method": "Every value is calculated by DFT, and not measured, in the plane-wave PAW program VASP 6.6.1, and is in the meta-GGA r²SCAN unless it's under another method's name. The cell has 96 sites, on the lattice of r²SCAN in our DFT code, with one mean-value k-point, a cutoff of 500 eV and the PAW files C_GW_new, Hf_sv_GW, Nb_sv_GW and O_GW_new. Its charge has a uniform background, and its forces no correction for that. Each run began with a rough one in PBEsol, from neutral atoms, whose mismatch in charge can set off a BRMIX warning there. The form and spin that it starts from were the lowest at this charge in HSE06, in a search of many sites, shapes and spins in our DFT code, on an earlier build, in which this charge is stable for some Fermi levels. That leaves out states whose carrier spreads into the host's bands. Such a search misses a lower form in about 4% of cases. r²SCAN relaxed that start, and moved the light atom (C#1) by ±0.02 Å along three axes. The other force constants began as the perfect supercell's in r²SCAN, with guessed springs for new bonds. Those that a local mode needs were then calculated, by further moves along it, until at least 95% of it lay along calculated moves. That analysis is by our own code. To compare methods, the screened hybrid HSE06 and the GGAs PBEsol and RPBE were each set to relax the defect in that cell, and to move it there along the highest of those modes, up to three (only the highest of a degenerate set), allowing for a small change in their shape. All keep that one lattice. Each method's own would change its values. There is no dispersion term, spin–orbit coupling, temperature or zero-point expansion of the lattice.", "lab_check": "For modes of heavier atoms, r²SCAN passed a check against 45 measured lines in semiconductors, with none in an oxide. It found no mode for one. Its harmonic values of the rest were 2.0% off on average and 9% at worst, and its changes between defects in one host were 8% off, with the right sign in 269 of the 270 that were over 3%. HSE06 was about 2% off, and PBEsol and RPBE 3 to 4% too low. Over both H and heavier atoms, 45 isotope shifts were 4.6% off. Most of the measured lines were read in abstracts, reviews and tables, and no mode in a gap of the host's bands was among them.", "known_error": "In 95 defects in oxides, nitrides and other crystals with wide gaps, a cell of about twice this size changed local modes by 0.5% on average and 2.6% at most, but for one that relaxed otherwise. A 2×2×2 k-mesh changed those of about 120 defects by 0.2% on average and 3% at most. Harder PAW files at 950 eV changed 115 defects' modes by 0.5% on average and 7% at most. Moving every atom changed three defects' by at most 0.2%. A mode near a band's edge can count as local in one cell and not in another, and one can be missed if it's weakly localised, above all in a gap, or if it lies mostly on a displaced neighbour. Under 1,000 cm⁻¹ HSE06's values, which come from its forces, are now and then rough. ", "definitions": "A local mode here lies outside the perfect crystal's phonon bands (over 1% above their top, or in a gap and 2.5% clear of them), and has at least 30% of its kinetic energy on the light atoms and their neighbours. The defect's other atoms may have modes of their own, which are given apart, and only where they were calculated and lie over 2% above the bands. The point group is that of the atoms within about 3 Å of the defect, to 0.05 Å. Modes that it makes degenerate are given as one, at their mean, since the cell's shape and its k-points can split them, and can lower the point group too. Wavenumbers are harmonic unless they're called anharmonic, and are for each element's commonest isotope. Whether a mode shows in infrared absorption or Raman scattering isn't calculated. A light atom's force constants and own wavenumbers are with every other atom held, along its three principal axes, and aren't lines of a spectrum. Its quartiles are those of the wavenumbers among which its kinetic energy along that axis is shared once all atoms move. Inside the host's bands these are rough, since they rest mostly on the perfect crystal's force constants, and are no sharp lines. A small v is a vacancy.", "structure_in_r²SCAN": {"shape": "One C lies on a 4-fold site of O, with 1 Nb at 1.92 Å, 3 Hf at 2.19 to 2.24 Å and 5 O at 2.63 to 2.82 Å. One Nb lies on a 7-fold site of Hf, with 1 C at 1.92 Å and 6 O at 2.03 to 2.28 Å. Those two atoms are 1.92 Å apart.", "point_group": "C1", "atoms_Å": {"C#1": "0.000 0.000 0.000", "Nb#2": "0.521 1.333 1.275", "Hf#3": "-1.612 -1.165 0.929", "Hf#4": "-1.181 0.955 -1.646", "Hf#5": "0.972 -1.608 -1.227", "O#6": "-0.607 2.544 -0.291", "O#7": "-0.519 -0.154 2.609", "O#8": "-2.430 -0.532 -0.962", "O#9": "0.367 -0.170 -2.704"}, "largest_force_left_eV/Å": 0.007}, "electrons_in_r²SCAN": {"net_spin_μB": 0, "least_gap_within_one_spin_at_the_k_point_eV": 3.04, "energies_of_other_net_spins_above_it_unrelaxed_eV": {"2 μB": 2.63}}, "top_of_the_host's_phonon_bands_in_r²SCAN": "820 cm⁻¹, from the force constants of a perfect cell of 144 sites. Those lack the long-range field of the longest longitudinal optical waves, which may lie higher, or in a gap. Without that field a gap among the optical bands can also close, and a mode in it then isn't listed.", "local_modes": [{"r²SCAN_wavenumber_cm⁻¹": 916, "degeneracy": 1, "lies": "12% above the host's phonon bands", "motion": "It mainly stretches Nb#2–C#1.", "shares_of_its_kinetic_energy": {"C#1": 0.82, "Nb#2": 0.04}, "moves_for_a_longest_of_1": {"C#1": "-0.21 -0.71 -0.68", "Nb#2": "0.01 0.05 0.05", "O#6": "-0.03 0.05 -0.06", "O#7": "-0.03 -0.06 0.05", "O#8": "0.11 0.04 0.01", "O#9": "-0.01 -0.03 0.09"}, "changes_of_bonds_with_those_moves": {"C#1–Nb#2": 1.07, "C#1–Hf#3": -0.25, "C#1–Hf#4": -0.31, "C#1–Hf#5": -0.79, "C#1–O#6": 0.62, "C#1–O#7": 0.64, "C#1–O#8": -0.69, "C#1–O#9": -0.77}, "isotopes_in_r²SCAN": [{"change": "¹³C in place of ¹²C at C#1", "wavenumber_cm⁻¹": 887, "shift_cm⁻¹": -29.4}], "by_method_cm⁻¹": {"r²SCAN": 916, "HSE06": 933, "PBEsol": 887, "RPBE": 907}, "methods'_range_as_%_of_their_mean": 5.1}], "light_atoms_in_r²SCAN": [{"atom": "C#1", "neighbours_Å": {"Nb#2": 1.917, "Hf#3": 2.195, "Hf#4": 2.24, "Hf#5": 2.244, "O#6": 2.631, "O#7": 2.665, "O#8": 2.667, "O#9": 2.734}, "principal_axes": [{"axis": "0.20 0.71 0.67", "force_constant_eV/Å²": 32.5, "own_wavenumber_cm⁻¹": 859, "quartiles_cm⁻¹": [920, 920, 920]}, {"axis": "0.36 0.59 -0.73", "force_constant_eV/Å²": 16.8, "own_wavenumber_cm⁻¹": 617, "quartiles_cm⁻¹": [560, 620, 670]}, {"axis": "0.91 -0.39 0.14", "force_constant_eV/Å²": 14.6, "own_wavenumber_cm⁻¹": 575, "quartiles_cm⁻¹": [500, 580, 620]}]}], "bonds_by_method_Å": {"C#1–Nb#2": {"r²SCAN": 1.917, "HSE06": 1.903, "PBEsol": 1.931, "RPBE": 1.921}}, "host_crystal": {"primitive_cell_Å": ["5.1136 0.0000 -0.0068", "0.0000 5.1816 0.0000", "-0.8647 0.0000 5.2237"], "supercell_matrices": {"96 sites": [[0, 0, -2], [2, 0, 1], [-1, -2, 0]]}}, "run_times": ["r²SCAN relaxation, force constants and local modes, in VASP, in the small cell (96 atoms): 1,784 s on 16 vCPUs (AMD EPYC).", "HSE06 relaxation and displacements, in VASP, in the small cell (96 atoms): 4,535 s on 32 vCPUs (AMD EPYC).", "PBEsol relaxation and displacements, in VASP, in the small cell (96 atoms): 768 s on 16 vCPUs (AMD EPYC).", "RPBE relaxation and displacements, in VASP, in the small cell (96 atoms): 959 s on 16 vCPUs (AMD EPYC).", "r²SCAN single point at another spin, in VASP, in the small cell (96 atoms): 149 s on 32 vCPUs (Intel Xeon)."]}